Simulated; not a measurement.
{"material": "P-4m2 InGaP₂(112) [zincblende (110)] on P-4m2 Si₃Ge(112) [diamond structure (110)]", "family": "junctions of semiconductors and insulators", "design": {"substrate": "Si3Ge", "film": "InGaP2", "fit": 1}, "method": "One abrupt interface between two stoichiometric slabs in vacuum, at 0 K, with the film strained to the substrate. Indices are on the axes of each space group's standard setting. Each crystal was relaxed beforehand in r²SCAN+rVV10 in VASP. The learned potential PET-MAD ranked its faces and endings, and with D3 chose the arrangement, and but for magnetic metals and some other magnets set the film's thinning and inner displacements and each slab's far face, which DFT holds as they are. r²SCAN+rVV10 in our DFT code (PAW, 480 eV, dipole correction) relaxed up to 6 Å on each side of the interface, and the same atoms of each slab alone, for up to three pairs of endings. The values are those of the pair with the highest work of separation less the cost of its two cuts, which is the potential's less what the bare slabs gain in DFT. Band edges are those of the unstrained bulk crystals in HSE06, plus any spin–orbit shift from r²SCAN in VASP, lined up by the atoms' potentials in each slab's middle, and followed to the interface along any field there.", "check_against_measurements": {"summary": "The valence offsets were compared with published measurements on 103 pairs, whatever face was measured, and the conduction offsets on 40, many of them derived from measured gaps. They were 0.91 and 0.93 eV off (root mean square). Half of the valence offsets were within 0.38 eV, but 19 missed by over 1 eV, and the worst by 3.9 eV. Sorted afterwards, those with a face that is said to be made neutral by a partly filled plane, or with a warning of a field, did no better than predicting no change, and those with a gap of over 6 eV were about 1.2 eV off. The work and the dipole are unchecked. About a fifth of the library was added after this comparison: most of its magnets, ordered alloys and semimetals, every crystal of over 24 atoms, and those with Pr, Nd or a noble gas.", "properties": {"valence offset": {"bar": "missed, with a mean error in a change of 0.92 eV, against a bar of 0.35 and 1.76 for predicting no change", "least_change_taken_as_resolved": "0.95 eV"}, "conduction offset": {"bar": "missed, with a mean error in a change of 0.70 eV, against a bar of 0.35 and 1.42 for predicting no change", "least_change_taken_as_resolved": "0.95 eV"}}}, "warnings": ["Si₃Ge is a small ordered cell, which stands for a crystal whose mixed atoms are usually disordered. Its gap and band edges may differ from a random one's by a few tenths of an eV.", "InGaP₂ is a small ordered cell, which stands for a crystal whose mixed atoms are usually disordered. Its gap and band edges may differ from a random one's by a few tenths of an eV.", "Nothing tests how far the two crystals would react in time, or whether this interface could be grown. Other faces, endings or oxygen contents can give very different values."], "caution": "Some of these results are doubtful; see the notes after them.", "substrate": {"formula": "Si3Ge", "space_group": "P-4m2", "lattice_lengths_A": [3.868, 3.868, 5.496], "face": "(112)", "cells_in_the_ending": 1, "outer_planes_before_relaxing": "Si₃Ge, Si₃Ge at 2.0 Å", "on_the_relaxed_bare_face": "each element's outermost atom lies at a depth of 0.0 Å for Ge and 0.3 Å for Si", "hse06_gap_eV": 0.82, "r2scan_rvv10_gap_without_spin_orbit_coupling_eV": 0.47, "spin_orbit_coupling_included": true, "bare_ionisation_energy_eV": 5.23, "bare_electron_affinity_eV": 4.41}, "film": {"formula": "InGaP2", "space_group": "P-4m2", "lattice_lengths_A": [3.985, 3.985, 5.709], "face": "(112)", "cells_in_the_ending": 1, "outer_planes_before_relaxing": "InGaP₂, InGaP₂ at 2.1 Å", "on_the_relaxed_bare_face": "each element's outermost atom lies at a depth of 0.0 Å for P, 0.7 Å for In and 0.8 Å for Ga", "note": "The lattice lengths are the unstrained crystal's, and the bare levels the strained film's.", "hse06_gap_eV": 1.78, "r2scan_rvv10_gap_without_spin_orbit_coupling_eV": 1.39, "spin_orbit_coupling_included": true, "bare_ionisation_energy_eV": 5.48, "bare_electron_affinity_eV": 3.69}, "fit": "1 cell of InGaP₂(112) on 1 of Si₃Ge(112), with [1-10] along [1-10], in 42.4 Å² and 96 atoms; the film is strained by −2.9% and −3.3% in the plane and +2.3% along its normal", "values": {"valence_offset_eV": -0.47, "conduction_offset_eV": 0.49, "work_of_separation_J_per_m2": 2.56, "shortest_distance_across_A": 2.26, "interface_dipole_eV": -0.22, "alignment": "straddling (type I), with the lower conduction edge in Si₃Ge and the higher valence edge in Si₃Ge"}, "standard_errors": {}, "definitions": {"valence_offset_eV": "The film's valence edge less the substrate's.", "conduction_offset_eV": "The film's conduction edge less the substrate's.", "work_of_separation_J_per_m2": "The energy to part the interface into two relaxed slabs, with the film still strained.", "shortest_distance_across_A": "The shortest distance between an atom of the substrate and one of the film.", "interface_dipole_eV": "How far joining raises the film's levels against the substrate's, from where a common vacuum level puts them."}, "search": ["the learned potential PET-MAD, with D3's dispersion, relaxed 32 placings, and has a work of separation of 2.56 J/m² for this one", "Si₃Ge ends, before relaxing and in one cell of its face, in Si₃Ge, Si₃Ge at 2.0 Å", "InGaP₂ ends, before relaxing and in one cell of its face, in InGaP₂, InGaP₂ at 2.1 Å", "Si₃Ge's indices are on its ordered cell's axes, and its (112) is the (110) face of its parent diamond structure", "InGaP₂'s indices are on its ordered cell's axes, and its (112) is the (110) face of its parent zincblende", "the far face of Si₃Ge, away from the interface, is capped with hydrogen, which the count of atoms includes"], "other_endings": [], "bonding": "shortest distance across 2.26 Å (P–Si, the film's atom first); contacts within 1.17 times their covalent radii and 0.7 Å of both atoms' shortest: P–Si 4.7 per nm² at 2.26–2.27 Å, Ga–Si 2.4 per nm² at 2.42 Å, In–Ge 2.4 per nm² at 2.56 Å", "structure": {"cell_A": [[5.47, 0.0, 0.0], [0.0, 7.754, 0.0], [0.0, 0.0, 60.48]], "symbols": "Si Ge Si Si Si Ge Si Si Si Ge Si Si Si Ge Si Si Si Ge Si Si Si Ge Si Si Si Ge Si Si Si Ge Si Si Si Ge Si Si Si Ge Si Si Si Ge Si Si Si Ge Si Si H H H H P In Ga P P In Ga P P In Ga P P In Ga P P In Ga P P In Ga P P In Ga P P In Ga P P In Ga P P In Ga P P In Ga P", "substrate_atoms": 52, "positions_from_the_learned_potential_A": [[1.41, 3.8, 8.8], [2.72, 5.78, 8.82], [2.72, 1.87, 8.84], [1.35, 7.72, 8.84], [4.11, 1.85, 10.72], [0.01, 3.82, 10.73], [5.47, 7.69, 10.75], [4.1, 5.77, 10.76], [1.37, 7.66, 12.65], [2.73, 1.87, 12.67], [2.74, 5.75, 12.68], [1.37, 3.84, 12.7], [4.1, 5.72, 14.59], [0.0, 7.68, 14.61], [0.0, 3.8, 14.61], [4.1, 1.89, 14.63], [1.37, 3.79, 16.53], [2.74, 5.75, 16.55], [2.74, 1.88, 16.55], [1.37, 7.71, 16.57], [4.1, 1.86, 18.47], [0.0, 3.82, 18.49], [0.0, 7.7, 18.49], [4.1, 5.78, 18.51], [1.37, 7.69, 20.41], [2.74, 1.89, 20.43], [2.74, 5.77, 20.43], [1.37, 3.85, 20.45], [4.1, 5.76, 22.35], [0.0, 7.72, 22.37], [0.0, 3.84, 22.37], [4.1, 1.92, 22.38], [1.37, 3.83, 24.28], [2.74, 5.79, 24.3], [2.74, 1.91, 24.3], [1.37, 7.75, 24.32], [4.09, 1.88, 26.23], [5.46, 3.84, 26.23], [0.0, 7.72, 26.23], [4.1, 5.81, 26.27], [1.36, 7.69, 28.14], [2.72, 1.91, 28.21], [2.73, 5.77, 28.19], [1.37, 3.87, 28.17], [4.14, 5.72, 30.09], [5.43, 7.71, 30.06], [0.09, 3.83, 30.11], [4.17, 1.95, 30.13], [0.53, 3.8, 7.59], [3.62, 5.8, 7.58], [3.58, 1.84, 7.61], [0.48, 7.72, 7.62], [3.13, 6.08, 52.9], [2.0, 4.0, 52.19], [2.07, 0.21, 52.14], [3.37, 2.02, 52.71], [0.34, 0.24, 50.59], [4.35, 5.98, 50.64], [4.4, 2.1, 50.56], [0.32, 3.96, 50.37], [3.07, 2.15, 48.57], [1.64, 0.12, 48.44], [1.69, 4.03, 48.43], [3.11, 5.88, 48.4], [0.33, 4.08, 46.51], [4.36, 2.06, 46.42], [4.39, 5.94, 46.42], [0.33, 0.04, 46.32], [3.06, 5.99, 44.46], [1.63, 3.97, 44.37], [1.66, 0.09, 44.36], [3.06, 1.95, 44.27], [0.33, 0.15, 42.41], [4.36, 5.88, 42.32], [4.39, 2.01, 42.31], [0.33, 3.86, 42.22], [3.06, 2.06, 40.36], [1.63, 0.04, 40.27], [1.66, 3.92, 40.26], [3.06, 5.78, 40.17], [0.33, 3.98, 38.31], [4.36, 1.95, 38.21], [4.39, 5.83, 38.21], [0.33, 7.69, 38.12], [3.07, 5.9, 36.26], [1.63, 3.88, 36.18], [1.67, 0.0, 36.19], [3.06, 1.86, 36.05], [0.35, 0.07, 34.25], [4.37, 5.81, 34.11], [4.42, 1.92, 34.12], [0.34, 3.78, 34.03], [3.09, 2.0, 32.11], [1.56, 0.01, 32.06], [1.56, 3.8, 32.02], [2.96, 5.69, 32.01]], "relaxed_positions_A": [[1.41, 3.8, 8.8], [2.72, 5.78, 8.82], [2.72, 1.87, 8.84], [1.35, 7.72, 8.84], [4.11, 1.85, 10.72], [0.01, 3.82, 10.73], [5.47, 7.69, 10.75], [4.1, 5.77, 10.76], [1.37, 7.66, 12.65], [2.73, 1.87, 12.67], [2.74, 5.75, 12.68], [1.37, 3.84, 12.7], [4.1, 5.72, 14.59], [0.0, 7.68, 14.61], [0.0, 3.8, 14.61], [4.1, 1.89, 14.63], [1.37, 3.79, 16.53], [2.74, 5.75, 16.55], [2.74, 1.88, 16.55], [1.37, 7.71, 16.57], [4.1, 1.86, 18.47], [0.0, 3.82, 18.49], [0.0, 7.7, 18.49], [4.1, 5.78, 18.51], [1.37, 7.69, 20.41], [2.74, 1.89, 20.43], [2.74, 5.77, 20.43], [1.37, 3.85, 20.45], [4.1, 5.76, 22.35], [0.0, 7.72, 22.37], [0.0, 3.84, 22.37], [4.1, 1.92, 22.38], [1.37, 3.83, 24.28], [2.74, 5.79, 24.3], [2.74, 1.91, 24.3], [1.37, 7.75, 24.32], [4.1, 1.88, 26.24], [5.46, 3.84, 26.23], [0.01, 7.72, 26.23], [4.11, 5.81, 26.27], [1.36, 7.69, 28.15], [2.72, 1.91, 28.21], [2.74, 5.77, 28.19], [1.37, 3.87, 28.16], [4.14, 5.72, 30.1], [5.43, 7.71, 30.06], [0.09, 3.84, 30.12], [4.17, 1.96, 30.13], [0.53, 3.8, 7.59], [3.62, 5.8, 7.58], [3.58, 1.84, 7.61], [0.48, 7.72, 7.62], [3.13, 6.09, 52.93], [2.0, 4.01, 52.22], [2.07, 0.22, 52.17], [3.37, 2.03, 52.74], [0.34, 0.25, 50.62], [4.35, 5.99, 50.67], [4.4, 2.11, 50.59], [0.32, 3.97, 50.4], [3.07, 2.16, 48.6], [1.64, 0.13, 48.47], [1.69, 4.04, 48.46], [3.11, 5.89, 48.43], [0.33, 4.09, 46.54], [4.36, 2.07, 46.45], [4.39, 5.94, 46.44], [0.33, 0.05, 46.35], [3.06, 6.0, 44.49], [1.63, 3.98, 44.39], [1.66, 0.1, 44.39], [3.06, 1.96, 44.3], [0.33, 0.16, 42.44], [4.36, 5.89, 42.34], [4.39, 2.02, 42.34], [0.33, 3.87, 42.25], [3.06, 2.07, 40.39], [1.63, 0.05, 40.29], [1.66, 3.93, 40.29], [3.06, 5.79, 40.2], [0.33, 3.99, 38.33], [4.36, 1.96, 38.24], [4.39, 5.84, 38.24], [0.33, 7.7, 38.15], [3.07, 5.9, 36.28], [1.62, 3.89, 36.19], [1.67, 0.0, 36.21], [3.06, 1.87, 36.08], [0.35, 0.07, 34.26], [4.36, 5.81, 34.11], [4.4, 1.92, 34.13], [0.33, 3.78, 34.06], [3.08, 2.0, 32.12], [1.55, 0.01, 32.07], [1.55, 3.8, 32.04], [2.94, 5.69, 32.03]], "largest_force_eV_per_A": 0.014}, "notes_on_the_results": {"warnings": ["Alone, the slab of Si₃Ge has states deep in its gap, as a face that isn't fully reconstructed does. Its bare levels, the dipole and the work may therefore be far from a real surface's, and so may the line-up where the crystals hardly bond."]}, "run_times": ["structure search with the learned potential PET-MAD and D3 (96 atoms): 234 s on 16 vCPUs (Intel Xeon).", "r²SCAN+rVV10 potentials and edges of a bulk crystal in our DFT code, 2 runs (4 atoms): 4 to 5 s each on 16 vCPUs (AMD EPYC).", "HSE06 band edges of a bulk crystal in our DFT code, 2 runs (4 atoms): 7 to 8 s each on 16 vCPUs (AMD EPYC).", "r²SCAN+rVV10 relaxation of a slab in our DFT code, 3 runs (44 to 96 atoms): 40 to 68 s each on 16 vCPUs (AMD EPYC, Intel Xeon).", "r²SCAN+rVV10 single point of a slab in our DFT code, 3 runs (44 to 96 atoms): 17 to 61 s each on 16 vCPUs (AMD EPYC)."]}